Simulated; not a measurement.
{"formula": "Ra2SrSe3", "space_group": "P-3m1", "property": "effective masses", "method": {"name": "r²SCAN+rVV10 without spin–orbit coupling or phonons, as the bare bands' conductivity masses, averaged over each edge's carriers at 300 K", "program": "The DFT code and BoltzTraP2 26.3.1", "known_error": "In our tests against HSE06 with spin–orbit coupling, r²SCAN's mean masses were 8% off for the electrons of 12 semiconductors and 13% off for the holes of nine, which were mostly too light."}, "notes": ["A carrier's mass is the harmonic mean over directions.", "The distance to the next band is the least at one k-point, among the states within 0.1 eV of the edge.", "Spin–orbit coupling on its heavy atoms can change the masses markedly.", "The remaining notes are on the crystal's structure and ground state.", "Nearly all the compounds of Ra from which the hull is built are copies of like elements' compounds, so a missing competing phase is likelier than usual.", "The gap in r²SCAN+rVV10 is typically 20 to 30% too narrow, by our tests.", "With spin–orbit coupling a gap in r²SCAN+rVV10 is usually too narrow, so it needn't be nearer the real one than the gap without."], "values": {"electron_mass_mₑ": 0.43, "electron_density_of_states_mass_mₑ": 1.0, "effective_density_of_conduction_states_at_300_K_per_cm3": 2.6e+19, "conduction_bottom_at": "M", "distance_to_the_next_conduction_band_eV": 1.35, "hole_mass_mₑ": 0.99, "hole_masses_by_direction_mₑ": {"in the ab plane": 0.98, "along c": 1.0}, "hole_density_of_states_mass_mₑ": 1.4, "effective_density_of_valence_states_at_300_K_per_cm3": 4.2e+19, "valence_top_at": "Γ", "distance_to_the_next_valence_band_eV": 0.0}, "structure": {"cell": {"a": 4.67, "c": 11.512}, "sites": [["Ra", "2d", "1/3", "2/3", 0.3243], ["Sr", "1a", 0, 0, 0], ["Se", "1b", 0, 0, 0.5], ["Se", "2d", "1/3", "2/3", 0.8514]], "relaxed_in": "r²SCAN+rVV10", "starting_structure": "a guess, made by putting other elements into another crystal's structure, with its cell estimated from like compounds, by learned potentials and a fit to DFT's volumes"}, "ground_state": {"method": "r²SCAN+rVV10", "program": "dft", "energy_above_hull_meV_per_atom": 22, "magnetic_order": "none"}, "run_times": {"this_property": ["r²SCAN+rVV10 single point with band energies (6 atoms, 50 k-points, bands at 31 k-points): 27 s on 4 vCPUs (Intel Xeon).", "r²SCAN+rVV10 single point with band energies, 5 runs (6 atoms, 50 k-points): from 17 s (bands at 184 k-points) to 29 s (bands at 250 k-points) on 16 vCPUs (Intel Xeon), summing to 1.8 min.", "BoltzTraP2, band interpolation and Boltzmann transport (6 atoms, 6 bands, 679 irreducible k-points): 20 s on 4 vCPUs (AMD EPYC).", "Together these used 32 vCPU-minutes."]}}